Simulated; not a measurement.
{"series": "OH replaced by X (10.0 per nm², or 4/3 for each (1×1) cell of the unreconstructed face), on a rearranged form of hydroxylated hexagonal La₂O₃(0001), with OH", "what_changes": "the halogen X", "about": "These values are gathered from the members' own records, and the series may have further members that aren't given here. A pair of members is compared in the methods that have both. The methods disagree on it if two put it in opposite orders, each by more than any stated margin, and it's otherwise too close to tell if one is within that margin. Signs are counted likewise. A percentage is null where the mean size is within the margin. Agreement between methods doesn't show that they're right.", "quantities": [{"quantity": "the mean energy of OH(surface) + HX(g) → X(surface) + H₂O(g), in eV", "methods_and_checks": ["r²SCAN+rVV10, on the lowest structures that a search on learned potentials and DFT's relaxations found. A mean or a change counts from the starting surface. RPBE, rev-vdW-DF2 and HSE06 are single points on the r²SCAN+rVV10 structures and lattice, and of those only rev-vdW-DF2 has dispersion. The cell keeps the untreated lattice, so a modified layer can be strained. Energies have no zero-point, thermal or spin–orbit terms, and none is a barrier. These values haven't been checked against measurements. The starting surface is a rearranged form, which a search with nothing added found below the surface as it was first made."], "members": [{"member": "F", "note": "Back bonds broken in the cell, besides those of the atoms that were exchanged: 0. Added atoms that lie beneath a neighbour: 1. New bonds among the surface's own atoms: 1 La–O. These changes count from a shifted, turned or mirrored copy of the starting surface, which is nearer to this structure.", "r²SCAN+rVV10": -0.79, "RPBE": -0.84, "rev-vdW-DF2": -0.75, "HSE06": -0.81}, {"member": "Cl", "note": "Back bonds broken in the cell, besides those of the atoms that were exchanged: 11 (1 of them to the starting surface's bridging OH, NHₓ or F). Added atoms that lie beneath a neighbour: 6. Atoms other than H, N, O, S and halogens that lie over 1.2 Å from the starting places that they best match: 9 La (up to 3.6 Å; 3 lifted by over 1.5 Å, and at most 3.1). With so many moved, another matching of the atoms could give far fewer broken and new bonds. New bonds among the surface's own atoms: 9 La–O. New bonds to the starting surface's terminal groups aren't counted, though those can take part.", "r²SCAN+rVV10": -0.71, "RPBE": -0.8, "rev-vdW-DF2": -0.67, "HSE06": -0.79}, {"member": "Br", "note": "Back bonds broken in the cell, besides those of the atoms that were exchanged: 5. Added atoms that lie beneath a neighbour: 4. Atoms other than H, N, O, S and halogens that lie over 1.2 Å from the starting places that they best match: 9 La (up to 4.2 Å; 5 lifted by over 1.5 Å, and at most 2.8). With so many moved, another matching of the atoms could give far fewer broken and new bonds. New bonds among the surface's own atoms: 7 La–O. New bonds to the starting surface's terminal groups aren't counted, though those can take part.", "r²SCAN+rVV10": -0.83, "RPBE": -0.89, "rev-vdW-DF2": -0.76, "HSE06": -0.92}], "agreement": {"margin": 0.03, "all methods": {"on_each_member's_sign": {"agree": 3, "disagree": 0}, "on_each_pair's_order": {"agree": 1, "disagree": 0, "too_close_to_tell": 2}}, "RPBE against r²SCAN+rVV10": {"on_each_member's_sign": {"agree": 3, "disagree": 0}, "on_each_pair's_order": {"agree": 3, "disagree": 0}, "mean_difference": -0.0667, "mean_absolute_difference_as_percent_of_the_mean_size": 8.6, "mean_absolute_difference_in_changes_between_members_as_percent_of_their_mean_size": 33.3}, "rev-vdW-DF2 against r²SCAN+rVV10": {"on_each_member's_sign": {"agree": 3, "disagree": 0}, "on_each_pair's_order": {"agree": 2, "disagree": 0, "too_close_to_tell": 1}, "mean_difference": 0.05, "mean_absolute_difference_as_percent_of_the_mean_size": 6.4, "mean_absolute_difference_in_changes_between_members_as_percent_of_their_mean_size": 25.0}, "HSE06 against r²SCAN+rVV10": {"on_each_member's_sign": {"agree": 3, "disagree": 0}, "on_each_pair's_order": {"agree": 2, "disagree": 0, "too_close_to_tell": 1}, "mean_difference": -0.0633, "mean_absolute_difference_as_percent_of_the_mean_size": 8.2, "mean_absolute_difference_in_changes_between_members_as_percent_of_their_mean_size": 58.3}}}, {"quantity": "the rise of the vacuum level over the slab's inside, in eV", "methods_and_checks": ["r²SCAN+rVV10, on the lowest structures that a search on learned potentials and DFT's relaxations found. A mean or a change counts from the starting surface. RPBE, rev-vdW-DF2 and HSE06 are single points on the r²SCAN+rVV10 structures and lattice, and of those only rev-vdW-DF2 has dispersion. The cell keeps the untreated lattice, so a modified layer can be strained. Energies have no zero-point, thermal or spin–orbit terms, and none is a barrier. These values haven't been checked against measurements. The starting surface is a rearranged form, which a search with nothing added found below the surface as it was first made. A rebuilt layer's shift of levels depends on the structure that its search ended in, which all the methods share. In 76 such layers a second search moved it by a mean 22% (0.24 eV) in r²SCAN+rVV10, and by up to 2 eV, with a change of sign. It moved 78 plain overlayers' shifts by a mean 4%, and seven of those by 0.05 to 0.5 eV."], "members": [{"member": "F", "r²SCAN+rVV10": 1.44, "RPBE": 1.38, "rev-vdW-DF2": 1.43, "HSE06": 1.45}, {"member": "Cl", "r²SCAN+rVV10": 2.05, "RPBE": 2.05, "rev-vdW-DF2": 2.01, "HSE06": 2.02}, {"member": "Br", "r²SCAN+rVV10": 2.72, "RPBE": 2.62, "rev-vdW-DF2": 2.6, "HSE06": 2.72}], "agreement": {"margin": 0.03, "all methods": {"on_each_member's_sign": {"agree": 3, "disagree": 0}, "on_each_pair's_order": {"agree": 3, "disagree": 0}}, "RPBE against r²SCAN+rVV10": {"on_each_member's_sign": {"agree": 3, "disagree": 0}, "on_each_pair's_order": {"agree": 3, "disagree": 0}, "mean_difference": -0.0533, "mean_absolute_difference_as_percent_of_the_mean_size": 2.6, "mean_absolute_difference_in_changes_between_members_as_percent_of_their_mean_size": 7.8}, "rev-vdW-DF2 against r²SCAN+rVV10": {"on_each_member's_sign": {"agree": 3, "disagree": 0}, "on_each_pair's_order": {"agree": 3, "disagree": 0}, "mean_difference": -0.0567, "mean_absolute_difference_as_percent_of_the_mean_size": 2.7, "mean_absolute_difference_in_changes_between_members_as_percent_of_their_mean_size": 8.6}, "HSE06 against r²SCAN+rVV10": {"on_each_member's_sign": {"agree": 3, "disagree": 0}, "on_each_pair's_order": {"agree": 3, "disagree": 0}, "mean_difference": -0.00667, "mean_absolute_difference_as_percent_of_the_mean_size": 0.6, "mean_absolute_difference_in_changes_between_members_as_percent_of_their_mean_size": 3.1}}}, {"quantity": "the energy to take off LaX₃(g), in eV", "methods_and_checks": ["r²SCAN+rVV10. Each value is one local removal from the lowest structure that a search found, with ligands from within 5 Å. What stays behind was only relaxed, so a value is an upper bound, and can jump by several eV between members with the atom that was within reach and how well its hole heals. All the methods share those structures, so their agreement doesn't make such a jump a trend in etching. None has been checked against a measurement. RPBE, rev-vdW-DF2 and HSE06 are single points on the r²SCAN+rVV10 structures and lattice, and of those only rev-vdW-DF2 has dispersion. The cell keeps the untreated lattice, so a modified layer can be strained. Energies have no zero-point, thermal or spin–orbit terms, and none is a barrier."], "members": [{"member": "F", "note": "Bonds cut: 3 La–O and 7 La–F. It had 3 of its 3 ligands already.", "r²SCAN+rVV10": 6.37, "RPBE": 3.15, "rev-vdW-DF2": 5.53, "HSE06": 4.93}, {"member": "Cl", "note": "Bonds cut: 2 La–O and 6 La–Cl. It had 3 of its 3 ligands already.", "r²SCAN+rVV10": 5.21, "RPBE": 2.7, "rev-vdW-DF2": 4.75, "HSE06": 4.04}, {"member": "Br", "note": "Bonds cut: 3 La–O and 4 La–Br. It had 3 of its 3 ligands already. With the rest in its lowest known form it would be 4.76 eV in r²SCAN+rVV10.", "r²SCAN+rVV10": 6.14, "RPBE": 3.74, "rev-vdW-DF2": 5.65, "HSE06": 5.0}], "agreement": {"margin": 0.03, "all methods": {"on_each_member's_sign": {"agree": 3, "disagree": 0}, "on_each_pair's_order": {"agree": 2, "disagree": 1}}, "RPBE against r²SCAN+rVV10": {"on_each_member's_sign": {"agree": 3, "disagree": 0}, "on_each_pair's_order": {"agree": 2, "disagree": 1}, "mean_difference": -2.71, "mean_absolute_difference_as_percent_of_the_mean_size": 45.9, "mean_absolute_difference_in_changes_between_members_as_percent_of_their_mean_size": 70.7}, "rev-vdW-DF2 against r²SCAN+rVV10": {"on_each_member's_sign": {"agree": 3, "disagree": 0}, "on_each_pair's_order": {"agree": 2, "disagree": 1}, "mean_difference": -0.597, "mean_absolute_difference_as_percent_of_the_mean_size": 10.1, "mean_absolute_difference_in_changes_between_members_as_percent_of_their_mean_size": 32.8}, "HSE06 against r²SCAN+rVV10": {"on_each_member's_sign": {"agree": 3, "disagree": 0}, "on_each_pair's_order": {"agree": 2, "disagree": 1}, "mean_difference": -1.25, "mean_absolute_difference_as_percent_of_the_mean_size": 21.2, "mean_absolute_difference_in_changes_between_members_as_percent_of_their_mean_size": 25.9}}}]}